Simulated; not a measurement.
{"series": "Adsorption of InMe3 on α-Al₂O₃(0001), beyond DFT", "what_changes": "how the surface is ended", "about": "These values are gathered from the members' own records, and the series may have further members that aren't given here. A pair of members is compared in the methods that have both. The methods disagree on it if two put it in opposite orders, each by more than any stated margin, and it's otherwise too close to tell if one is within that margin. Signs are counted likewise. A percentage is null where the mean size is within the margin. Agreement between methods doesn't show that they're right.", "quantities": [{"quantity": "adsorption energy, in eV", "methods_and_checks": ["Plane-wave PAW DFT, with one adsorbate in a periodic slab's cell. A learned potential proposed the poses, r²SCAN+rVV10 relaxed the best, and the other functionals took its lowest structure, which they relaxed again on metals and left as it was elsewhere, so another form may be lower in them. Each value is for the lowest structure found in which the adsorbate stays whole, counted from the clean slab and the free adsorbate, and is negative for binding. A member that reacted in every start, or in effect in its lowest structure, is missing. Reactions weren't searched for and no barrier was calculated, so a member with no remark on a lower product may be only metastable too. Members can also differ in their cell, as each one's coverage shows, and unlike surfaces in their slab's thickness and in how fully they're ended. The methods beyond DFT are single points on r²SCAN+rVV10's structures. The RPA takes the whole slab and PBEsol's orbitals, and rSE adds renormalised single excitations. A CCSD(T)-corrected value is RPA+rSE's on the slab, or failing that r²SCAN+rVV10's, plus CCSD(T)'s difference from it on a capped cluster."], "members": [{"member": "fluorinated α-Al₂O₃(0001), with 15.3 bridging F per nm²", "note": "0.7 per nm²; no bond to the surface; in r²SCAN+rVV10 its class is unchecked against measurements; in RPA+rSE its class is unchecked against measurements", "RPA+rSE": -0.37, "RPA": -0.28, "r²SCAN+rVV10": -0.45, "rev-vdW-DF2": -0.37, "RPBE-D3": -0.48, "HSE06-D3": -0.57, "ωB97M-V": -0.47}, {"member": "hydroxylated α-Al₂O₃(0001), with 15.3 bridging OH per nm²", "note": "0.7 per nm²; In bonded to the surface's O at 2.33 Å; in r²SCAN+rVV10 its class is unchecked against measurements; in RPA+rSE its class is unchecked against measurements", "RPA+rSE": -1.18, "RPA": -0.95, "r²SCAN+rVV10": -1.29, "rev-vdW-DF2": -1.06, "RPBE-D3": -1.07, "HSE06-D3": -1.35, "ωB97M-V": -1.3}], "agreement": {"margin": 0.05, "all methods": {"on_each_member's_sign": {"agree": 2, "disagree": 0}, "on_each_pair's_order": {"agree": 1, "disagree": 0}}, "RPA against RPA+rSE": {"on_each_member's_sign": {"agree": 2, "disagree": 0}, "on_each_pair's_order": {"agree": 1, "disagree": 0}, "mean_difference": 0.16, "mean_absolute_difference_as_percent_of_the_mean_size": 20.6, "mean_absolute_difference_in_changes_between_members_as_percent_of_their_mean_size": 17.3}, "r²SCAN+rVV10 against RPA+rSE": {"on_each_member's_sign": {"agree": 2, "disagree": 0}, "on_each_pair's_order": {"agree": 1, "disagree": 0}, "mean_difference": -0.095, "mean_absolute_difference_as_percent_of_the_mean_size": 12.3, "mean_absolute_difference_in_changes_between_members_as_percent_of_their_mean_size": 3.7}, "rev-vdW-DF2 against RPA+rSE": {"on_each_member's_sign": {"agree": 2, "disagree": 0}, "on_each_pair's_order": {"agree": 1, "disagree": 0}, "mean_difference": 0.06, "mean_absolute_difference_as_percent_of_the_mean_size": 7.7, "mean_absolute_difference_in_changes_between_members_as_percent_of_their_mean_size": 14.8}, "RPBE-D3 against RPA+rSE": {"on_each_member's_sign": {"agree": 2, "disagree": 0}, "on_each_pair's_order": {"agree": 1, "disagree": 0}, "mean_difference": 0.0, "mean_absolute_difference_as_percent_of_the_mean_size": 14.2, "mean_absolute_difference_in_changes_between_members_as_percent_of_their_mean_size": 27.2}, "HSE06-D3 against RPA+rSE": {"on_each_member's_sign": {"agree": 2, "disagree": 0}, "on_each_pair's_order": {"agree": 1, "disagree": 0}, "mean_difference": -0.185, "mean_absolute_difference_as_percent_of_the_mean_size": 23.9, "mean_absolute_difference_in_changes_between_members_as_percent_of_their_mean_size": 3.7}, "ωB97M-V against RPA+rSE": {"on_each_member's_sign": {"agree": 2, "disagree": 0}, "on_each_pair's_order": {"agree": 1, "disagree": 0}, "mean_difference": -0.11, "mean_absolute_difference_as_percent_of_the_mean_size": 14.2, "mean_absolute_difference_in_changes_between_members_as_percent_of_their_mean_size": 2.5}}}]}